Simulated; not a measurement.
{"reaction": "SiH2I2 + N2H4 → SiH2INHNH2 + HI", "what": "Protolysis in the gas: the NH2NH of N2H4 takes the place of I on Si, and that leaves with its H.", "about": "One reaction of two uncharged molecules in the gas. The first is a precursor for atomic layer or chemical vapour deposition, a fragment of one or the product of its earlier exchanges, and the other a co-reactant, etchant, by-product or radical that it may meet. Such reactions run where doses overlap, and are only analogues of those on a surface. The reaction was listed by rule, so the same pair may react faster in another way, and its molecules may never have been made. Each is taken as a monomer, though some, such as BH3 and many of Al's, dimerise. Formulas show which atoms are joined, and no multiple bonds.", "method": {"program": "PySCF 2.15.1, in Gaussian basis sets with density fitting. Elements beyond Kr have scalar-relativistic core potentials, and lighter ones no relativity.", "search": "The learned potential OrbMol-v2 searched each molecule's shapes, conformers and spins. It sought the path from random guesses with the bonds half made, and by drawing the free molecules together, and followed each saddle down on both sides. Isomers of one complex are taken to interconvert freely.", "structures": "The lowest few forms of each molecule and the lowest path's saddles were relaxed in ωB97X-D3(BJ), in def2-TZVP with def2-SVP on C and H. So were that path's intermediates, and the reactants' complex and the deepest one where the potential binds them by over 34 kJ/mol, in one whole spin. That functional also gave the harmonic vibrations (by finite differences), the dipoles, the Mayer bond orders and the Hirshfeld charges, whose free atoms are spherical, spin-restricted Hartree–Fock ones.", "energies": "Single points on those structures in def2-TZVPD, with no counterpoise correction. ωB97M-V is the main method, and each molecule has the spin that is lowest in it. Open shells are unrestricted, and so is a singlet saddle, pair's complex or molecule with a partly filled d shell, where ωB97X-D3(BJ) finds that lower. Those states were tested for stability only in that functional, from which the others start. The d⁰ molecules of Cr, Ru and Os were tested too, unless a doubt says otherwise, but are taken as open shells only where all four functionals prefer that by 8 kJ/mol or more, since exact exchange favours it. Other singlet molecules are restricted and untested. r²SCAN has no exact exchange, and usually puts barriers too low. Spin–orbit coupling is left out, but for the levels of free O, OH and halogen atoms, which are from separate first-order PBE0 runs in our DFT code.", "CCSD(T)": "On restricted Hartree–Fock orbitals with a frozen core, in def2-TZVPP, plus MP2's change on going to def2-QZVPP. It isn't extrapolated to a complete basis. Transition metals' outer s and p shells, and the d shells of Ga to Br and In to I, are correlated in these valence bases with no counterpoise correction, which overbinds their saddles and complexes (by up to 26 kJ/mol, or 39%, in a few tests in MP2).", "thermal_terms": "Ideal gases at 1 bar, of rigid rotors with unscaled harmonic vibrations, each in one conformer. The entropy of modes under about 100 cm⁻¹ is damped by Grimme's formula. All the methods share these terms.", "rates": "Transition-state theory from the free reactants over each saddle, with Eckart's tunnelling. That is in series with their meeting, as hard spheres 5 Å across, and with the products' parting, by detailed balance with such a meeting (or for a single product, with its falling apart at kT/h). They're forward rates, in the limit of high pressure, with any complex in a steady state. An error of 10 kJ/mol changes one eightfold at 300 °C. The shared entropies' error can be tenfold too, and isn't in the spread."}, "known_errors": ["Against measurements on small molecules, ωB97M-V missed three of our five marks. Its reaction enthalpies are off by 7 kJ/mol on average (8%) in 27 cases with no transition metal, which passed, and by 20 (24%) in 14 with one, which missed. Its 16 rates of abstraction are off threefold on average, which passed. Its 12 other rates are off twentyfold, and their changes between like cases by 106%, which missed. The worst are its only two of transition metals: Ti(NMe2)4 with NH3 is ten million times too slow, for no known reason, and Fe(CO)4 with H2, which changes spin, 20,000 times too fast. Its 20 activation energies are off by 7 kJ/mol (42%), which missed. In that order CCSD(T), which lacks that Ti case, is off by 6%, 16%, elevenfold, eightfold and 21%. Four more cases have no calculated rate. Nearly all the rates are of silanes and germanes, and none is of Mo, W, Ru, Rh or Ir, nor of an exchange between centres, a silylation, an addition to an oxo or a transfer of O.", "In 47 random cases with a rate, most of them small, a separate search from other random starts gave one over ten times higher in 1 (2%), by 300,000 times, and over ten times lower in 2.", "DFT refines only the potential's lowest saddle for a stage, unless that fails. "], "molecules": {"SiH2I2": {"spin": "singlet", "reacting_bonds": ["Si–I 2.41 Å, order 1.18"], "charges_e": ["Si +0.24"], "dipole_D": 0.84, "symmetry_number": 2}, "N2H4": {"spin": "singlet", "reacting_bonds": ["H–N 1.02 Å, order 0.99"], "dipole_D": 2.04, "symmetry_number": 2}, "SiH2INHNH2": {"spin": "singlet", "reacting_bonds": ["Si–N 1.71 Å, order 1.21; summed over that group's 2 donor atoms, 1.28"], "charges_e": ["Si +0.33"], "dipole_D": 1.15, "symmetry_number": 1}, "HI": {"spin": "singlet", "reacting_bonds": ["H–I 1.61 Å, order 0.99"], "dipole_D": 0.51, "symmetry_number": 1}}, "reaction_enthalpy_at_298_K_kJ_mol": {"ωB97M-V": 8.5, "PW6B95-D3(BJ)": 14.6, "PBE0-D3(BJ)": 16.8, "r²SCAN-D4": 10.3, "CCSD(T)": 11.7, "range": "8.3 kJ/mol, 67% of their mean size", "signs": "agree"}, "of_which_zero_point_kJ_mol": -12.7, "reaction_entropy_at_298_K_J_mol_K": -7.9, "ωB97M-V_reaction_free_energy_at_1_bar_kJ_mol": {"100 °C": 11.4, "200 °C": 11.9, "300 °C": 12.3, "400 °C": 12.5}, "paths": [{"whole_spin": "singlet", "tries": 288, "path": "The lowest found. A lower one may exist.", "stages": [{"saddle_between": "the reactants' complex and the products' complex, by descents in DFT", "imaginary_mode_cm-1": "47i", "enthalpy_over_the_free_reactants_at_298_K_kJ_mol": {"ωB97M-V": 4.7, "PW6B95-D3(BJ)": 12.7, "PBE0-D3(BJ)": -0.5, "r²SCAN-D4": -5.5, "CCSD(T)": 6.2, "range": "18.2 kJ/mol, of values near zero", "signs": "differ"}, "of_which_zero_point_kJ_mol": -0.3, "entropy_at_298_K_J_mol_K": -163.8, "parting": ["Si–I 3.80 Å, order 0.09", "H–N 1.14 Å, order 0.62"], "forming": ["Si–N 1.82 Å, order 0.88; summed over that group's 2 donor atoms, 0.91", "H–I 2.04 Å, order 0.56"], "charge_on_the_first_reactants_atoms_e": -0.29, "structure_Å": "I 0.00 0.00 0.00; Si 0.08 0.78 -2.28; H -1.19 0.57 -2.97; H 1.29 0.27 -2.94; I 0.06 3.13 -5.27; N 0.31 2.58 -2.16; H 1.19 2.90 -1.76; H 0.32 2.88 -3.26; N -0.86 3.19 -1.59; H -0.69 3.40 -0.61; H -1.04 4.05 -2.11"}]}], "rates": {"°C": [100, 200, 300, 400], "log10_rate_constant_cm3_per_molecule_and_s": {"ωB97M-V": [-15.7, -15.4, -15.3, -15.1], "PW6B95-D3(BJ)": [-16.8, -16.3, -16.0, -15.7], "PBE0-D3(BJ)": [-15.0, -14.9, -14.8, -14.7], "r²SCAN-D4": [-14.3, -14.3, -14.3, -14.3], "CCSD(T)": [-15.9, -15.6, -15.4, -15.2], "range": [2.5, 2.0, 1.7, 1.4]}, "ωB97M-V_log10_chance_per_collision": [-6.3, -6.1, -6.0, -5.8], "ωB97M-V_limited_at_300_°C_by": "a saddle", "ωB97M-V_tunnelling_factor_at_the_highest_saddle": [1.0, 1.0, 1.0, 1.0]}, "run_times": ["search over shapes, conformers and spins, with the learned potential OrbMol-v2, 4 runs (2 to 9 atoms): 7 to 21 s each on 4 vCPUs (AMD EPYC, Intel Xeon).", "ωB97X-D3(BJ) relaxations and vibrations, and single points in four functionals, in PySCF, 3 runs (2 to 6 atoms): 11 to 118 s each on 4 vCPUs (AMD EPYC).", "ωB97X-D3(BJ) relaxations and vibrations, and single points in four functionals, in PySCF (9 atoms): 236 s on 8 vCPUs (Intel Xeon).", "search for a reaction's path, with the learned potential OrbMol-v2, 2 runs (11 atoms): 321 to 527 s each on 16 vCPUs (AMD EPYC).", "ωB97X-D3(BJ) saddle search and vibrations, and single points in four functionals, in PySCF (11 atoms): 1,737 s on 8 vCPUs (AMD EPYC).", "CCSD(T) in a triple-zeta basis, and MP2 in that and a quadruple-zeta one, in PySCF (11 atoms): 1,014 s on 16 vCPUs (AMD EPYC).", "CCSD(T) in a triple-zeta basis, and MP2 in that and a quadruple-zeta one, in PySCF, 2 runs (5 to 9 atoms): 122 to 440 s each on 8 vCPUs (AMD EPYC, Intel Xeon).", "CCSD(T) in a triple-zeta basis, and MP2 in that and a quadruple-zeta one, in PySCF, 2 runs (2 to 6 atoms): 5 to 22 s each on 4 vCPUs (AMD EPYC)."]}